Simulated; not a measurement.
{"material": "I4₁/a HfGeO₄(001) on F-43m BAs(100)", "family": "junctions of semiconductors and insulators", "design": {"substrate": "BAs", "film": "HfGeO4", "fit": 1}, "method": "One abrupt interface between two stoichiometric slabs in vacuum, at 0 K, with the film strained to the substrate. Indices are on the axes of each space group's standard setting. Each crystal was relaxed beforehand in r²SCAN+rVV10 in VASP. The learned potential PET-MAD ranked its faces and endings, and with D3 chose the arrangement, and but for magnetic metals and some other magnets set the film's thinning and inner displacements and each slab's far face, which DFT holds as they are. r²SCAN+rVV10 in our DFT code (PAW, 480 eV, dipole correction) relaxed up to 6 Å on each side of the interface, and the same atoms of each slab alone, for up to three pairs of endings. The values are those of the pair with the highest work of separation less the cost of its two cuts, which is the potential's less what the bare slabs gain in DFT. Band edges are those of the unstrained bulk crystals in HSE06, plus any spin–orbit shift from r²SCAN in VASP, lined up by the atoms' potentials in each slab's middle, and followed to the interface along any field there.", "check_against_measurements": {"summary": "The valence offsets were compared with published measurements on 103 pairs, whatever face was measured, and the conduction offsets on 40, many of them derived from measured gaps. They were 0.91 and 0.93 eV off (root mean square). Half of the valence offsets were within 0.38 eV, but 19 missed by over 1 eV, and the worst by 3.9 eV. Sorted afterwards, those with a face that is said to be made neutral by a partly filled plane, or with a warning of a field, did no better than predicting no change, and those with a gap of over 6 eV were about 1.2 eV off. The work and the dipole are unchecked. About a fifth of the library was added after this comparison: most of its magnets, ordered alloys and semimetals, every crystal of over 24 atoms, and those with Pr, Nd or a noble gas.", "properties": {"valence offset": {"bar": "missed, with a mean error in a change of 0.92 eV, against a bar of 0.35 and 1.76 for predicting no change", "least_change_taken_as_resolved": "0.95 eV"}, "conduction offset": {"bar": "missed, with a mean error in a change of 0.70 eV, against a bar of 0.35 and 1.42 for predicting no change", "least_change_taken_as_resolved": "0.95 eV"}}}, "known_limit": "Our DFT code often warns that a k-mesh, which is shifted off Γ, lacks the crystal's symmetry. For 107 bulk crystals with that warning, the HSE06 gaps were within 0.1 eV of VASP's. Its effect on the slabs is untested.", "warnings": ["Nothing tests how far the two crystals would react in time, or whether this interface could be grown. Other faces, endings or oxygen contents can give very different values."], "caution": "Some of these results are doubtful; see the notes after them.", "substrate": {"formula": "BAs", "space_group": "F-43m", "lattice_lengths_A": [4.78, 4.78, 4.78], "face": "(100)", "cells_in_the_ending": 4, "outer_planes_before_relaxing": "B₂, As₄ at 1.2 Å, B₄ at 2.4 Å", "on_the_relaxed_bare_face": "each element's outermost atom lies at a depth of 0.0 Å for B and 0.6 Å for As", "hse06_gap_eV": 1.75, "r2scan_rvv10_gap_without_spin_orbit_coupling_eV": 1.34, "spin_orbit_coupling_included": true, "bare_ionisation_energy_eV": 5.1, "bare_electron_affinity_eV": 3.34}, "film": {"formula": "HfGeO4", "space_group": "I4_1/a", "lattice_lengths_A": [4.846, 4.846, 10.453], "face": "(001)", "cells_in_the_ending": 1, "outer_planes_before_relaxing": "O₂, HfGe at 0.9 Å, O₂ at 1.7 Å, O₂ at 2.6 Å", "on_the_relaxed_bare_face": "each element's outermost atom lies at a depth of 0.0 Å for O, 0.7 Å for Ge and 1.0 Å for Hf", "note": "The lattice lengths are the unstrained crystal's, and the bare levels the strained film's.", "hse06_gap_eV": 6.24, "r2scan_rvv10_gap_without_spin_orbit_coupling_eV": 5.04, "spin_orbit_coupling_included": true, "bare_ionisation_energy_eV": 8.92, "bare_electron_affinity_eV": 2.68}, "fit": "2 cells of HfGeO₄(001) on 4 of BAs(100), with [110] along [011], in 45.7 Å² and 164 atoms; the film is strained by −1.3% and −1.3% in the plane and +1.2% along its normal", "values": {"valence_offset_eV": -5.25, "conduction_offset_eV": -0.76, "work_of_separation_J_per_m2": 1.24, "shortest_distance_across_A": 1.5, "interface_dipole_eV": -1.43, "alignment": "staggered (type II), with the lower conduction edge in HfGeO₄ and the higher valence edge in BAs"}, "standard_errors": {}, "definitions": {"valence_offset_eV": "The film's valence edge less the substrate's.", "conduction_offset_eV": "The film's conduction edge less the substrate's.", "work_of_separation_J_per_m2": "The energy to part the interface into two relaxed slabs, with the film still strained.", "shortest_distance_across_A": "The shortest distance between an atom of the substrate and one of the film.", "interface_dipole_eV": "How far joining raises the film's levels against the substrate's, from where a common vacuum level puts them."}, "search": ["the learned potential PET-MAD, with D3's dispersion, relaxed 32 placings of 2 pairs of endings, and has a work of separation of 1.43 J/m² for this one", "BAs(100) is made neutral by a partly filled outer plane, and ends, before relaxing and in 4 cells of its face, in B₂, As₄ at 1.2 Å, B₄ at 2.4 Å", "HfGeO₄ ends, before relaxing and in one cell of its face, in O₂, HfGe at 0.9 Å, O₂ at 1.7 Å, O₂ at 2.6 Å"], "other_endings": ["in the same DFT with BAs ending in As₂, B₄ at 1.2 Å, As₄ at 2.4 Å, which ranks 0.31 J/m² behind: valence offset −3.82 eV, conduction offset +0.67 eV, dipole −0.38 eV and work of separation 0.52 J/m², with a bare ionisation energy of 5.49 eV for BAs and O–As nearest across (its joined cell's furthest atom, of O, moved 1.11 Å; less sure, for a field in a slab, next to no gap in the joined cell, states deep in a bare slab's gap and the start of a reaction or of mixing)"], "bonding": "shortest distance across 1.50 Å (O–B, the film's atom first); contacts within 1.17 times their covalent radii and 0.7 Å of both atoms' shortest: O–B 6.6 per nm² at 1.50–1.56 Å, Ge–B 2.2 per nm² at 2.11 Å", "structure": {"cell_A": [[6.761, 0.0, 0.0], [0.0, 6.761, 0.0], [0.0, 0.0, 56.0]], "symbols": "B B As As As As B B B B As As As As B B B B As As As As B B B B As As As As B B B B As As As As B B B B As As As As B B B B As As As As B B B B As As As As B B B B As As As As B B B B As As As As B B O O Hf Ge O O O O Hf Ge O O O O Hf Ge O O O O Hf Ge O O O O Hf Ge O O O O Hf Ge O O O O Hf Ge O O O O Hf Ge O O O O Hf Ge O O O O Hf Ge O O O O Hf Ge O O O O Hf Ge O O O O Hf Ge O O O O Hf Ge O O", "substrate_atoms": 80, "positions_from_the_learned_potential_A": [[3.37, 3.38, 6.6], [3.38, 6.76, 6.83], [3.38, 1.74, 7.68], [3.38, 5.02, 7.68], [0.0, 2.06, 7.5], [0.0, 4.7, 7.5], [5.19, 5.01, 8.84], [5.19, 1.75, 8.84], [1.58, 5.01, 8.84], [1.58, 1.75, 8.84], [5.05, 3.38, 10.08], [5.11, 6.76, 9.97], [1.71, 3.38, 10.08], [1.65, 0.0, 9.97], [0.0, 0.0, 11.21], [0.0, 3.38, 11.23], [3.38, 6.76, 11.16], [3.38, 3.38, 11.25], [0.0, 5.07, 12.4], [0.0, 1.69, 12.4], [3.38, 5.07, 12.4], [3.38, 1.69, 12.4], [1.69, 1.69, 13.6], [1.69, 5.07, 13.6], [5.07, 1.69, 13.6], [5.07, 5.07, 13.6], [1.69, 0.0, 14.79], [1.69, 3.38, 14.79], [5.07, 0.0, 14.79], [5.07, 3.38, 14.79], [3.38, 3.38, 15.99], [3.38, 0.0, 15.99], [0.0, 3.38, 15.99], [0.0, 0.0, 15.99], [3.38, 1.69, 17.18], [3.38, 5.07, 17.18], [0.0, 1.69, 17.18], [0.0, 5.07, 17.18], [5.07, 5.07, 18.38], [5.07, 1.69, 18.38], [1.69, 5.07, 18.38], [1.69, 1.69, 18.38], [5.07, 3.38, 19.57], [5.07, 0.0, 19.57], [1.69, 3.38, 19.57], [1.69, 0.0, 19.57], [0.0, 0.0, 20.77], [0.0, 3.38, 20.77], [3.38, 0.0, 20.77], [3.38, 3.38, 20.77], [0.0, 5.07, 21.96], [0.0, 1.69, 21.96], [3.38, 5.07, 21.96], [3.38, 1.69, 21.96], [1.69, 1.69, 23.16], [1.69, 5.07, 23.16], [5.07, 1.69, 23.16], [5.07, 5.07, 23.16], [1.69, 0.0, 24.36], [1.69, 3.38, 24.36], [5.07, 0.0, 24.36], [5.07, 3.38, 24.36], [3.38, 3.38, 25.53], [3.38, 0.0, 25.55], [0.0, 3.38, 25.55], [6.76, 6.75, 25.56], [3.38, 1.7, 26.72], [3.38, 5.07, 26.73], [6.76, 1.69, 26.72], [6.76, 5.05, 26.76], [5.04, 5.05, 27.96], [5.07, 1.71, 27.91], [1.71, 5.06, 27.95], [1.68, 1.68, 27.91], [5.09, 3.36, 29.17], [5.1, 0.02, 29.07], [1.65, 3.35, 29.12], [1.65, 0.01, 29.1], [3.4, 0.21, 30.27], [3.33, 2.99, 30.32], [4.97, 0.67, 49.4], [1.77, 0.93, 49.4], [6.75, 0.8, 48.4], [3.37, 0.8, 48.66], [0.24, 5.65, 47.69], [6.5, 2.7, 47.69], [1.35, 0.98, 46.67], [5.39, 0.62, 46.67], [1.68, 5.87, 45.84], [1.68, 2.49, 45.84], [0.18, 2.81, 44.97], [6.55, 5.54, 44.97], [1.47, 0.46, 44.06], [5.26, 1.13, 44.06], [3.37, 0.8, 43.18], [6.75, 0.8, 43.18], [0.32, 2.28, 42.3], [6.42, 6.08, 42.3], [4.72, 1.01, 41.42], [2.01, 0.59, 41.41], [1.68, 2.49, 40.54], [1.68, 5.87, 40.54], [0.19, 6.2, 39.66], [6.54, 2.16, 39.66], [4.85, 0.46, 38.77], [1.88, 1.13, 38.77], [6.75, 0.8, 37.89], [3.37, 0.8, 37.89], [0.29, 5.67, 36.98], [6.44, 2.7, 36.98], [1.35, 0.99, 36.09], [5.38, 0.61, 36.09], [1.66, 5.88, 35.24], [1.64, 2.51, 35.28], [0.16, 2.87, 34.39], [6.56, 5.49, 34.37], [1.45, 0.51, 33.47], [5.29, 1.1, 33.43], [3.36, 0.86, 32.9], [6.76, 0.75, 32.44], [0.28, 2.3, 31.71], [6.56, 5.95, 31.7], [1.59, 4.05, 49.4], [5.15, 4.31, 49.4], [3.37, 4.18, 48.4], [6.75, 4.18, 48.66], [3.62, 2.27, 47.69], [3.12, 6.08, 47.69], [4.73, 4.36, 46.67], [2.01, 4.0, 46.67], [5.06, 2.49, 45.84], [5.06, 5.87, 45.84], [3.56, 6.2, 44.97], [3.17, 2.16, 44.97], [4.85, 3.84, 44.06], [1.88, 4.51, 44.06], [6.75, 4.18, 43.18], [3.37, 4.18, 43.18], [3.7, 5.66, 42.3], [3.04, 2.7, 42.3], [1.34, 4.39, 41.42], [5.39, 3.97, 41.41], [5.06, 5.87, 40.54], [5.06, 2.49, 40.54], [3.57, 2.82, 39.66], [3.16, 5.54, 39.66], [1.47, 3.84, 38.77], [5.26, 4.51, 38.77], [3.37, 4.18, 37.89], [6.75, 4.18, 37.89], [3.68, 2.29, 36.98], [3.06, 6.08, 36.98], [4.71, 4.35, 36.06], [2.0, 4.02, 36.08], [5.08, 2.48, 35.27], [5.08, 5.85, 35.26], [3.57, 6.17, 34.37], [3.16, 2.27, 34.38], [4.76, 3.95, 33.06], [1.94, 4.49, 33.14], [6.74, 4.14, 32.61], [3.33, 4.29, 32.01], [3.46, 6.11, 31.48], [3.37, 1.6, 30.92]], "relaxed_positions_A": [[3.37, 3.38, 6.6], [3.38, 6.76, 6.83], [3.38, 1.74, 7.68], [3.38, 5.02, 7.68], [0.0, 2.06, 7.5], [0.0, 4.7, 7.5], [5.19, 5.01, 8.84], [5.19, 1.75, 8.84], [1.58, 5.01, 8.84], [1.58, 1.75, 8.84], [5.05, 3.38, 10.08], [5.11, 6.76, 9.97], [1.71, 3.38, 10.08], [1.65, 0.0, 9.97], [0.0, 0.0, 11.21], [0.0, 3.38, 11.23], [3.38, 6.76, 11.16], [3.38, 3.38, 11.25], [0.0, 5.07, 12.4], [0.0, 1.69, 12.4], [3.38, 5.07, 12.4], [3.38, 1.69, 12.4], [1.69, 1.69, 13.6], [1.69, 5.07, 13.6], [5.07, 1.69, 13.6], [5.07, 5.07, 13.6], [1.69, 0.0, 14.79], [1.69, 3.38, 14.79], [5.07, 0.0, 14.79], [5.07, 3.38, 14.79], [3.38, 3.38, 15.99], [3.38, 0.0, 15.99], [0.0, 3.38, 15.99], [0.0, 0.0, 15.99], [3.38, 1.69, 17.18], [3.38, 5.07, 17.18], [0.0, 1.69, 17.18], [0.0, 5.07, 17.18], [5.07, 5.07, 18.38], [5.07, 1.69, 18.38], [1.69, 5.07, 18.38], [1.69, 1.69, 18.38], [5.07, 3.38, 19.57], [5.07, 0.0, 19.57], [1.69, 3.38, 19.57], [1.69, 0.0, 19.57], [0.0, 0.0, 20.77], [0.0, 3.38, 20.77], [3.38, 0.0, 20.77], [3.38, 3.38, 20.77], [0.0, 5.07, 21.96], [0.0, 1.69, 21.96], [3.38, 5.07, 21.96], [3.38, 1.69, 21.96], [1.69, 1.69, 23.16], [1.69, 5.07, 23.16], [5.07, 1.69, 23.16], [5.07, 5.07, 23.16], [1.69, 0.0, 24.36], [1.69, 3.38, 24.36], [5.07, 0.0, 24.36], [5.07, 3.38, 24.36], [3.38, 3.39, 25.54], [3.38, 0.01, 25.56], [0.0, 3.38, 25.55], [6.76, 6.75, 25.56], [3.38, 1.72, 26.74], [3.39, 5.07, 26.74], [6.76, 1.7, 26.73], [6.76, 5.05, 26.76], [5.05, 5.07, 27.98], [5.07, 1.72, 27.95], [1.72, 5.07, 27.96], [1.68, 1.69, 27.94], [5.13, 3.39, 29.23], [5.16, 0.03, 29.09], [1.63, 3.37, 29.16], [1.62, -0.0, 29.13], [3.41, 0.15, 30.19], [3.33, 2.94, 30.32], [4.95, 0.61, 49.28], [1.75, 0.87, 49.28], [6.73, 0.74, 48.28], [3.35, 0.74, 48.54], [0.22, 5.6, 47.57], [6.48, 2.64, 47.57], [1.33, 0.92, 46.55], [5.37, 0.56, 46.55], [1.66, 5.81, 45.72], [1.65, 2.43, 45.72], [0.16, 2.76, 44.85], [6.53, 5.48, 44.85], [1.45, 0.4, 43.94], [5.24, 1.07, 43.94], [3.35, 0.74, 43.06], [6.73, 0.74, 43.06], [0.3, 2.22, 42.18], [6.4, 6.02, 42.18], [4.7, 0.95, 41.3], [1.99, 0.53, 41.3], [1.66, 2.43, 40.42], [1.66, 5.81, 40.42], [0.17, 6.14, 39.54], [6.52, 2.1, 39.54], [4.83, 0.4, 38.65], [1.86, 1.07, 38.65], [6.73, 0.74, 37.78], [3.35, 0.74, 37.77], [0.27, 5.62, 36.9], [6.41, 2.63, 36.9], [1.35, 0.93, 36.0], [5.35, 0.55, 35.98], [1.64, 5.79, 35.09], [1.62, 2.44, 35.16], [0.14, 2.8, 34.29], [6.54, 5.41, 34.28], [1.43, 0.44, 33.39], [5.28, 1.01, 33.33], [3.34, 0.8, 32.77], [6.74, 0.63, 32.32], [0.32, 2.18, 31.63], [6.52, 5.82, 31.63], [1.57, 3.99, 49.28], [5.13, 4.25, 49.28], [3.35, 4.12, 48.28], [6.73, 4.12, 48.54], [3.6, 2.21, 47.57], [3.1, 6.02, 47.57], [4.71, 4.3, 46.55], [1.99, 3.94, 46.55], [5.04, 2.43, 45.72], [5.04, 5.81, 45.72], [3.54, 6.14, 44.85], [3.15, 2.1, 44.85], [4.83, 3.78, 43.94], [1.86, 4.45, 43.94], [6.73, 4.12, 43.06], [3.35, 4.12, 43.06], [3.68, 5.61, 42.18], [3.02, 2.64, 42.18], [1.32, 4.33, 41.3], [5.37, 3.91, 41.3], [5.04, 5.81, 40.42], [5.04, 2.43, 40.42], [3.55, 2.76, 39.54], [3.14, 5.48, 39.54], [1.45, 3.78, 38.65], [5.24, 4.45, 38.65], [3.35, 4.12, 37.78], [6.73, 4.12, 37.77], [3.67, 2.23, 36.9], [3.03, 6.01, 36.91], [4.71, 4.31, 35.98], [1.97, 3.93, 36.0], [5.06, 2.44, 35.11], [5.07, 5.8, 35.13], [3.55, 6.1, 34.28], [3.14, 2.19, 34.3], [4.78, 3.85, 33.09], [1.9, 4.43, 33.13], [6.73, 4.01, 32.44], [3.33, 4.22, 32.0], [3.47, 6.02, 31.44], [3.37, 1.55, 30.87]], "largest_force_eV_per_A": 0.04}, "notes_on_the_results": {"warnings": ["The slab of BAs carries a field, by which its levels are put 0.15 eV higher at the interface than in its middle. The values are less sure for that.", "Alone, the slab of BAs has states deep in its gap, as a face that isn't fully reconstructed does. Its bare levels, the dipole and the work may therefore be far from a real surface's, and so may the line-up where the crystals hardly bond.", "The joined cell has next to no gap in r²SCAN, so the offsets depend on how the states there are filled.", "The joined cell has rearranged, moving an atom of O in HfGeO₄ by 1.4 Å, and another search could end elsewhere.", "The crystals have begun to react or mix, and the values include that. These atoms have lost at least half of their shortest bonds to their own crystal, and are bonded to the other: 1 O of HfGeO₄ (from Ge to B)."]}, "run_times": ["structure search with the learned potential PET-MAD and D3 (164 atoms): 524 s on 16 vCPUs (AMD EPYC).", "r²SCAN+rVV10 potentials and edges of a bulk crystal in our DFT code, 2 runs (2 to 12 atoms): 4 to 6 s each on 16 vCPUs (AMD EPYC).", "HSE06 band edges of a bulk crystal in our DFT code, 2 runs (2 to 12 atoms): 8 to 11 s each on 16 vCPUs (AMD EPYC, Intel Xeon).", "r²SCAN+rVV10 relaxation of a slab in our DFT code, 6 runs (80 to 164 atoms): 95 to 2,792 s each on 16 vCPUs (AMD EPYC).", "r²SCAN+rVV10 single point of a slab in our DFT code, 5 runs (80 to 164 atoms): 54 to 301 s each on 16 vCPUs (AMD EPYC, Intel Xeon)."]}